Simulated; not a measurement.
{"material": "amorphous La₃₆Si₃₆Mg₂₂Ti₆ oxynitride with 23% N", "family": "silicate, aluminate and oxynitride glasses", "design": {"Al": 0, "Mg": 22, "Sr": 0, "La": 36, "Y": 0, "Sc": 0, "Ta": 0, "Ti": 6, "nitrogen": 23}, "nominal_atomic_percent": {"La": 14.79, "Si": 14.79, "Mg": 9.04, "Ti": 2.46, "O": 45.38, "N": 13.55}, "method": "One small cell of this glass, which a learned potential quenched from the melt. r²SCAN in the DFT code relaxed the atoms without spin, in a cell whose volume the potential had set, and HSE06 was run on the result. A gap lies between a cell's highest filled and lowest empty levels at Γ, so tail and defect states count. The formation energy is from the elements' crystals and O₂ and N₂ molecules, with no correction. The quench is many orders of magnitude faster than any real melt's, and the glass has no hydrogen or pores, so a deposited film may be denser or lighter. This composition may crystallise, unmix or lose nitrogen when it is really melted.", "check_against_measurements": "None of these values has been checked against measurements.", "atoms_in_the_cell": {"La": 11, "Mg": 7, "N": 11, "O": 35, "Si": 12, "Ti": 2}, "shows_crystalline_order": false, "formation_energy_ev_per_atom": -2.776, "r2scan_gap_ev": 2.774, "hse06_gap_ev": 3.866, "relaxation": {"converged": true, "steps": 9, "energy_change_ev": -0.183, "largest_force_left_ev_per_angstrom": 0.052}, "structure_from_the_learned_potential": {"cubic_cell_side_angstrom": 10.258, "positions_angstrom": {"La": [[7.267, 9.494, 4.9], [0.846, 6.148, 2.252], [5.293, 0.817, 8.042], [0.912, 9.929, 2.099], [7.237, 0.642, 1.269], [5.476, 2.572, 4.338], [7.407, 5.9, 6.029], [9.946, 0.906, 7.271], [0.901, 4.774, 6.929], [9.023, 2.902, 3.417], [4.606, 7.816, 0.061]], "Mg": [[6.496, 3.933, 0.169], [4.815, 4.387, 7.86], [1.974, 3.178, 1.793], [0.229, 7.618, 8.739], [4.225, 2.034, 0.913], [7.273, 5.8, 2.652], [4.311, 7.283, 7.027]], "N": [[3.151, 3.633, 5.034], [5.167, 8.416, 2.423], [2.222, 9.431, 6.091], [4.633, 8.234, 5.202], [2.798, 1.127, 8.07], [6.894, 7.146, 4.157], [8.562, 7.944, 9.394], [2.997, 3.84, 8.74], [7.445, 1.198, 3.637], [4.207, 5.933, 3.56], [2.988, 5.654, 0.927]], "O": [[7.331, 4.292, 4.006], [1.35, 6.0, 8.984], [9.717, 1.292, 1.074], [0.592, 2.633, 8.851], [5.641, 2.174, 9.948], [6.389, 2.632, 6.844], [7.632, 9.858, 7.425], [0.419, 7.952, 0.715], [0.742, 4.44, 4.113], [6.286, 9.375, 9.601], [9.641, 9.622, 5.423], [8.625, 9.115, 1.748], [6.414, 7.538, 7.644], [8.762, 6.435, 1.554], [5.029, 5.277, 6.096], [4.063, 6.13, 8.727], [2.384, 1.954, 0.389], [0.297, 3.966, 1.205], [6.723, 4.502, 8.556], [2.637, 6.182, 5.964], [5.724, 5.401, 1.328], [3.097, 9.922, 3.643], [3.723, 8.871, 8.246], [1.427, 2.06, 3.296], [8.726, 4.024, 6.86], [8.315, 2.284, 8.79], [0.688, 2.504, 5.794], [4.938, 0.885, 2.269], [0.818, 7.983, 3.71], [4.697, 0.586, 5.591], [4.007, 3.523, 2.195], [0.94, 9.404, 8.364], [7.977, 3.202, 1.159], [10.146, 7.016, 6.612], [3.132, 9.494, 1.099]], "Si": [[7.565, 3.32, 7.772], [2.23, 2.355, 9.053], [3.665, 5.251, 5.102], [4.129, 9.722, 2.374], [4.232, 5.145, 2.007], [8.994, 7.865, 0.765], [1.634, 3.072, 4.573], [7.318, 8.618, 8.498], [2.775, 5.363, 9.481], [2.427, 9.771, 7.78], [3.67, 9.607, 5.177], [5.224, 7.427, 3.832]], "Ti": [[0.665, 8.326, 5.494], [9.551, 2.806, 0.157]]}}, "structure_relaxed_by_dft": {"cubic_cell_side_angstrom": 10.258, "positions_angstrom": {"La": [[7.278, 9.494, 4.844], [0.819, 6.166, 2.256], [5.284, 0.83, 8.028], [0.968, 9.976, 2.081], [7.25, 0.685, 1.248], [5.509, 2.562, 4.338], [7.398, 5.97, 6.089], [9.905, 0.939, 7.248], [0.934, 4.786, 6.91], [9.034, 2.943, 3.44], [4.697, 7.791, 0.015]], "Mg": [[6.448, 3.912, 0.144], [4.778, 4.412, 7.866], [2.017, 3.288, 1.785], [0.21, 7.619, 8.769], [4.186, 1.957, 0.938], [7.247, 5.803, 2.656], [4.281, 7.286, 7.014]], "N": [[3.151, 3.616, 5.112], [5.152, 8.337, 2.397], [2.249, 9.42, 6.085], [4.684, 8.247, 5.201], [2.774, 1.106, 8.1], [6.897, 7.114, 4.166], [8.542, 7.988, 9.437], [2.969, 3.837, 8.708], [7.454, 1.25, 3.656], [4.244, 5.878, 3.585], [2.942, 5.523, 0.97]], "O": [[7.329, 4.284, 3.993], [1.332, 5.992, 9.009], [9.742, 1.274, 1.006], [0.573, 2.654, 8.834], [5.582, 2.17, 9.949], [6.411, 2.613, 6.821], [7.632, 9.825, 7.404], [0.405, 8.007, 0.747], [0.84, 4.448, 4.026], [6.28, 9.46, 9.614], [9.656, 9.624, 5.439], [8.596, 9.132, 1.821], [6.346, 7.549, 7.762], [8.752, 6.469, 1.579], [5.039, 5.295, 6.122], [4.025, 6.125, 8.767], [2.35, 2.001, 0.402], [0.259, 3.948, 1.225], [6.688, 4.486, 8.54], [2.662, 6.199, 5.975], [5.715, 5.401, 1.308], [3.122, 9.883, 3.618], [3.697, 8.859, 8.257], [1.514, 2.06, 3.251], [8.716, 4.055, 6.863], [8.288, 2.286, 8.777], [0.631, 2.495, 5.7], [4.974, 0.818, 2.251], [0.864, 8.014, 3.737], [4.712, 0.58, 5.571], [4.09, 3.476, 2.217], [0.896, 9.387, 8.307], [7.964, 3.176, 1.091], [10.149, 7.01, 6.592], [3.157, 9.515, 1.067]], "Si": [[7.559, 3.331, 7.756], [2.208, 2.355, 9.055], [3.68, 5.233, 5.13], [4.153, 9.671, 2.355], [4.249, 5.102, 2.025], [8.983, 7.911, 0.812], [1.664, 3.059, 4.545], [7.296, 8.65, 8.53], [2.749, 5.335, 9.505], [2.403, 9.758, 7.778], [3.686, 9.598, 5.161], [5.235, 7.394, 3.839]], "Ti": [[0.685, 8.345, 5.509], [9.566, 2.817, 0.153]]}}, "run_times": ["a learned potential's quench at 7 K/ps in LAMMPS, 4 melts to a run, 4 runs (397 to 402 atoms): 3,661 to 4,724 s each on 4 vCPUs (AMD EPYC).", "a learned potential's quench of 6 small cells in LAMMPS (78 atoms): 261 s on 4 vCPUs (AMD EPYC).", "r²SCAN relaxation, 6 runs (78 atoms): 29 to 159 s each on 16 vCPUs (AMD EPYC, Intel Xeon).", "r²SCAN single point, 6 runs (78 atoms): 6 to 18 s each on 16 vCPUs (AMD EPYC, Intel Xeon).", "HSE06 single point, 6 runs (78 atoms): 14 to 42 s each on 16 vCPUs (AMD EPYC, Intel Xeon)."]}